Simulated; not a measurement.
{"subject": "Diffusion of P along the Σ5 (310)[001] symmetric tilt boundary of Ir (fcc)", "series": ["Solutes and the host's own atoms diffusing along the Σ5 (310)[001] symmetric tilt boundary of Ir (fcc), in which the moving element changes", "Diffusion of P along grain boundaries of Ir (fcc), in which the boundary changes", "Diffusion of P along the Σ5 (310)[001] symmetric tilt boundary of metals, in which the host changes"], "method": "Plane-wave PAW r²SCAN, at a cutoff of 570 eV, with no spin–orbit coupling, zero-point energy, tunnelling or entropy. The periodic cell has 176 sites and one defect, 9.8 Å from its images. Its size is fixed, as are the atoms at its second boundary, 13.8 Å away. The perfect crystal's cell has 108 sites, and meshes that are about as dense. A learned potential proposed the defect's forms and the hops between them, some of several atoms at once, within about 4.5 Å of the boundary. An optimiser of ours then relaxed on r²SCAN's forces the forms that might be lowest, and the forms and saddles of the lowest routes, aiming at 0.03 eV/Å, on 4 k-points and with a Gaussian smearing of 0.25 eV. Those runs had no spin. Hops in which atoms pass from site to site in a ring round the cell were left out. Each relaxed hop was traced from end to end, in steps that move no atom by more than about 1 Å, so a short one may have no points but its ends and its top. No frequencies were calculated. Each energy is a single point on 23 k-points, with a search for lower electronic states, extrapolated from a smearing of 0.15 eV. There the program solves a few k-points and interpolates to the rest, and the search's trials take a coarser mesh. The other methods are such single points on r²SCAN's deciding structures, on 23 k-points, scaled to their own volume of Ir: PBEsol (330 eV, lengths × 0.9959) and RPBE (330 eV, lengths × 1.011). Lengths, charges and moments are r²SCAN's. A route is a chain of hops that carries P on without end, at least partly along the named direction, and its migration barrier is its highest point over that defect's lowest form. A guest and its vacancy or extra atom travel together, within about half the cell's width, so routes on which they part are left out. Each activation energy counts from the lowest state in its own cell, so where the boundary binds the mover it can have a higher one than the crystal and still carry more. An activation energy adds the cost of forming that defect from the lowest state of P in the same cell, with the host's atoms taken from or given to the perfect crystal.", "known_errors": "In random cases without a gap, a second search, twice as hard and on another potential, changed the easiest direction's value by 0.03 eV on average (2% of the mean value), and by over 0.1 eV in 4 of 32, and the other direction's by 0.02 eV on average (1% of the mean value), and by over 0.1 eV in 3 of 32. In tests, mostly of metals' grain boundaries, a new search in a cell of about twice the area changed the easiest direction's value by 0.15 eV on average (8% of the mean value), and by over 0.1 eV in 7 of 12, and the other direction's by 0.13 eV on average (6% of the mean value), and by over 0.1 eV in 3 of 11. One ordered boundary or interface at 0 K isn't a real one, which is more disordered and has many routes.", "lab_check": "This sort missed its lab check, of activation energies in metals. Differences between guests in one metal were off by 0.41 eV, or 148% of their measured size. Differences between metals' self-diffusion were off by 0.50 eV, or 54% of their measured size. Most guests' measurements are of the triple product, which includes segregation, and were compared with the route's top over the guest in the perfect crystal. The median of three of our higher-energy boundaries stood for a polycrystal. Each was taken in its easiest direction, though a real polycrystal needs the harder ones too.", "clean_boundary": {"method": "r²SCAN", "crystal": "fcc", "sigma": 5, "disorientation_deg": 36.87, "energy_J_m2": 1.66, "excess_volume_A": 0.41, "work_of_separation_J_m2": 5.01, "roomiest_hole_radius_A": 2.13, "roomiest_hole_radius_in_the_bulk_A": 1.92, "repeat_in_coincidence_cells": 1, "found_by": "A search of 1,660 trials on interatomic potentials, ranked by the learned PET-MAD, varied the grains' slide, the boundary's number of atoms and its repeat, at the crystal's composition. r²SCAN relaxed the lowest candidates, and this is the lowest of those that ended soundly, or the simplest that ties with it."}, "in_the_perfect_crystal": [{"defect": "P on a site", "searched": {"PET-MAD": {"starts": 5, "forms": 1}, "r²SCAN": {"forms": 1}}, "forms": [{"form": "A", "P": {"neighbours_A": {"Ir": [2.43, 2.43, 2.43, 2.44]}, "next_atom_beyond_those_A": 2.73, "Voronoi_volume_A3": 14.0, "from_the_nearest_Ir_site_A": 0.44, "Bader_charge_e": 0.17}, "over_the_lowest_form_eV": {"r²SCAN": 0.0}}], "lowest_form_over_the_lowest_state_of_P_here_eV": {"r²SCAN": 0.0, "PBEsol": 0.0, "RPBE": 0.0}}, {"defect": "P in place of Ir, with one Ir vacancy", "searched": {"PET-MAD": {"starts": 20, "forms": 5, "paths": 14}, "r²SCAN": {"forms": 1, "paths": 1}}, "forms": [{"form": "A", "P": {"neighbours_A": {"Ir": [2.29, 2.29, 2.29, 2.29]}, "next_atom_beyond_those_A": 3.05, "Voronoi_volume_A3": 16.6, "from_the_nearest_Ir_site_A": 1.36, "Bader_charge_e": 0.39}, "emptiest_Ir_site_before_it_was_emptied": {"neighbours_A": {"Ir": [2.72, 2.72, 2.72, 2.72, 2.72, 2.72, 2.72, 2.72, 2.72, 2.72, 2.72, 2.72]}, "next_atom_beyond_those_A": 3.84, "Voronoi_volume_A3": 14.2}, "nearest_atom_to_that_site_now_A": 1.36, "P_to_that_A": 1.36, "over_the_lowest_form_eV": {"r²SCAN": 0.0}}], "lowest_form_over_the_lowest_state_of_P_here_eV": {"r²SCAN": 0.58, "PBEsol": 1.0, "RPBE": 0.66}, "main_hops": [{"hop": 1, "between_forms": ["A", "A"], "atoms_that_move_A": [["Ir", 2.6], ["P", 1.36]], "P_at_the_top": {"neighbours_A": {"Ir": [2.22, 2.35, 2.35, 2.35, 2.35]}, "next_atom_beyond_those_A": 2.78, "Voronoi_volume_A3": 12.6, "Bader_charge_e": 0.3}, "top_over_its_two_ends_eV": {"r²SCAN": [1.55, 1.55]}, "top_over_the_lowest_form_eV": {"r²SCAN": 1.55}}], "lowest_route_in_any_direction": {"hops_in_a_repeat": 2, "repeat_A": 2.72, "highest_hop": 1, "migration_barrier_eV": {"r²SCAN": 1.55, "PBEsol": 1.59, "RPBE": 1.4}}}, {"defect": "P as an interstitial, or on a site beside an interstitial Ir atom", "not_calculated": "The learned potential put this defect's forms, and any routes that it found, over 1 eV above another's."}], "at_the_boundary": [{"defect": "P on a site", "searched": {"PET-MAD": {"starts": 23, "forms": 9}, "r²SCAN": {"forms": 3}}, "forms": [{"form": "A", "P": {"height_A": 0.9, "neighbours_A": {"Ir": [2.26, 2.38, 2.38, 2.41, 2.42]}, "next_atom_beyond_those_A": 2.86, "Voronoi_volume_A3": 14.0, "from_the_nearest_Ir_site_A": 0.32, "Bader_charge_e": 0.2}, "over_the_lowest_form_eV": {"r²SCAN": 0.0}}], "lowest_form_over_the_lowest_state_of_P_here_eV": {"r²SCAN": 0.72, "PBEsol": 0.75, "RPBE": 0.69}}, {"defect": "P in place of Ir, with one Ir vacancy", "not_calculated": "The learned potential put this defect's forms, and any routes that it found, over 1 eV above another's."}, {"defect": "P as an interstitial, or on a site beside an interstitial Ir atom", "searched": {"PET-MAD": {"starts": 134, "forms": 45, "paths": 542}, "r²SCAN": {"forms": 6, "paths": 10, "further_tops_looked_at": 27}}, "forms": [{"form": "A", "P": {"height_A": 0.69, "neighbours_A": {"Ir": [2.29, 2.29, 2.31, 2.32, 2.47, 2.47, 2.7, 2.93]}, "next_atom_beyond_those_A": 3.23, "Voronoi_volume_A3": 12.8, "from_the_nearest_Ir_site_A": 1.6, "Bader_charge_e": 0.28}, "host_atoms_well_off_their_sites": 1, "over_the_lowest_form_eV": {"r²SCAN": 0.0}}, {"form": "B", "P": {"height_A": 1.89, "neighbours_A": {"Ir": [2.17, 2.25, 2.28, 2.29, 2.4]}, "next_atom_beyond_those_A": 2.83, "Voronoi_volume_A3": 13.0, "from_the_nearest_Ir_site_A": 0.82, "Bader_charge_e": 0.39}, "Ir_atom_farthest_off_a_site": {"height_A": 0.24, "neighbours_A": {"P": [2.17], "Ir": [2.55, 2.59, 2.59, 2.62, 2.64, 2.64, 2.7, 2.7]}, "next_atom_beyond_those_A": 3.23, "Voronoi_volume_A3": 13.7, "from_the_nearest_Ir_site_A": 1.47}, "P_to_that_A": 2.17, "host_atoms_well_off_their_sites": 1, "over_the_lowest_form_eV": {"r²SCAN": 0.61}}, {"form": "C", "P": {"height_A": 0.73, "neighbours_A": {"Ir": [2.15, 2.18, 2.22, 2.23, 2.34, 2.34, 2.74]}, "next_atom_beyond_those_A": 3.42, "Voronoi_volume_A3": 11.2, "from_the_nearest_Ir_site_A": 1.72, "Bader_charge_e": 0.49}, "over_the_lowest_form_eV": {"r²SCAN": 1.41}}], "lowest_form_over_the_lowest_state_of_P_here_eV": {"r²SCAN": 0.0, "PBEsol": 0.0, "RPBE": 0.0}, "main_hops": [{"hop": 1, "between_forms": ["A", "C"], "atoms_that_move_A": [["P", 2.72], ["Ir", 1.39]], "P_at_the_top": {"height_A": 0.18, "neighbours_A": {"Ir": [2.13, 2.18, 2.18, 2.21]}, "next_atom_beyond_those_A": 2.63, "Voronoi_volume_A3": 13.1, "Bader_charge_e": 0.55}, "top_over_its_two_ends_eV": {"r²SCAN": [1.61, 0.19]}, "top_over_the_lowest_form_eV": {"r²SCAN": 1.61}}, {"hop": 2, "between_forms": ["C", "B"], "atoms_that_move_A": [["P", 2.26], ["Ir", 1.41]], "P_at_the_top": {"height_A": 1.27, "neighbours_A": {"Ir": [2.12, 2.16, 2.17, 2.37, 2.46, 2.75, 2.75]}, "next_atom_beyond_those_A": 3.07, "Voronoi_volume_A3": 13.0, "Bader_charge_e": 0.47}, "top_over_its_two_ends_eV": {"r²SCAN": [0.23, 1.03]}, "top_over_the_lowest_form_eV": {"r²SCAN": 1.64}}], "lowest_route_along_[001]": {"hops_in_a_repeat": 3, "repeat_A": {"[001]": 3.85, "[1-30]": 0.0}, "highest_hop": 1, "migration_barrier_eV": {"r²SCAN": 1.61, "PBEsol": 1.77, "RPBE": 1.49}}, "lowest_route_along_[1-30]": {"hops_in_a_repeat": 6, "repeat_A": {"[001]": 0.0, "[1-30]": 6.08}, "highest_hop": 2, "migration_barrier_eV": {"r²SCAN": 1.64, "PBEsol": 1.8, "RPBE": 1.52}}}], "result": {"in the perfect crystal": {"carried_in_r²SCAN_by": "P in place of Ir, with one Ir vacancy", "activation_energy_eV": {"r²SCAN": 2.13, "PBEsol": 2.59, "RPBE": 2.06}}, "along [001]": {"carried_in_r²SCAN_by": "P as an interstitial, or on a site beside an interstitial Ir atom", "activation_energy_eV": {"r²SCAN": 1.61, "PBEsol": 1.77, "RPBE": 1.49}}, "along [1-30]": {"carried_in_r²SCAN_by": "P as an interstitial, or on a site beside an interstitial Ir atom", "activation_energy_eV": {"r²SCAN": 1.64, "PBEsol": 1.8, "RPBE": 1.52}}, "segregation_energy_eV_negative_if_bound": {"r²SCAN": -2.36, "PBEsol": -2.26, "RPBE": -2.15}, "easiest_top_over_the_lowest_state_in_the_perfect_crystal_eV": {"r²SCAN": -0.75, "PBEsol": -0.48, "RPBE": -0.66}, "easiest_direction_less_the_perfect_crystal_eV": {"r²SCAN": -0.52, "PBEsol": -0.81, "RPBE": -0.56}, "agreement": "The methods agree on the sign. In r²SCAN, PBEsol and RPBE the activation energy is lower along the boundary. They span 0.29 eV, or 36% of the largest.", "with_the_segregation_energy_counted": {"about": "That difference plus the segregation energy is the change in the activation energy of the flux of P, while it's dilute and in equilibrium with the perfect crystal. A strongly bound one soon fills its sites, and then gains less.", "easiest_direction_less_the_perfect_crystal_eV": {"r²SCAN": -2.88, "PBEsol": -3.07, "RPBE": -2.71}, "agreement": "The methods agree on the sign. In r²SCAN, PBEsol and RPBE that flux has a lower activation energy along the boundary. They span 0.36 eV, or 12% of the largest."}, "log10_rates": {"about": "The common logarithm of (kT/h) exp(−E/kT), per second, with that activation energy as E. The prefactor is assumed, and entropies and correlation are left out, so it may be off by a few powers of ten.", "at_100_C": {"easiest direction": {"r²SCAN": -8.9, "PBEsol": -11.0, "RPBE": -7.2, "spread": 3.8}, "perfect crystal": {"r²SCAN": -15.9, "PBEsol": -22.1, "RPBE": -14.9, "spread": 7.2}}, "at_400_C": {"easiest direction": {"r²SCAN": 1.1, "PBEsol": -0.1, "RPBE": 2.0, "spread": 2.1}, "perfect crystal": {"r²SCAN": -2.8, "PBEsol": -6.2, "RPBE": -2.3, "spread": 3.9}}}}, "structures": {"of": "P as an interstitial, or on a site beside an interstitial Ir atom, at the boundary, relaxed in r²SCAN", "cell_A": [[7.69, 6.0794, 0.0], [-7.69, 6.0794, 0.0], [0.0, 0.0, 27.5599]], "boundary_at_z_A": 13.78, "symbols": "Ir Ir Ir Ir Ir Ir Ir Ir Ir Ir Ir Ir Ir Ir Ir Ir Ir Ir Ir Ir Ir Ir Ir Ir Ir Ir Ir Ir Ir Ir Ir Ir Ir Ir Ir Ir Ir Ir Ir Ir Ir Ir Ir Ir Ir Ir Ir Ir Ir Ir Ir Ir Ir Ir Ir Ir Ir Ir Ir Ir Ir Ir Ir Ir Ir Ir Ir Ir Ir Ir Ir Ir Ir Ir Ir Ir Ir Ir Ir Ir Ir Ir Ir Ir Ir Ir Ir Ir Ir Ir Ir Ir Ir Ir Ir Ir Ir Ir Ir Ir Ir Ir Ir Ir Ir Ir Ir Ir Ir Ir Ir Ir Ir Ir Ir Ir Ir Ir Ir Ir Ir Ir Ir Ir Ir Ir Ir Ir Ir Ir Ir Ir Ir Ir Ir Ir Ir Ir Ir Ir Ir Ir Ir Ir Ir Ir Ir Ir Ir Ir Ir Ir Ir Ir Ir Ir Ir Ir Ir Ir Ir Ir Ir Ir Ir Ir Ir Ir Ir Ir Ir Ir Ir Ir Ir Ir P", "lowest_form_A": [[-0.96, 8.61, 0.59], [-2.88, 6.67, 1.09], [-0.96, 10.94, 1.81], [-0.96, 7.9, 25.75], [-2.88, 9.71, 26.47], [-0.96, 11.64, 26.97], [2.88, 2.53, 0.59], [0.96, 0.59, 1.09], [2.88, 4.87, 1.81], [2.88, 1.83, 25.75], [0.96, 3.63, 26.47], [2.88, 5.57, 26.97], [2.88, 8.61, 0.59], [0.96, 6.67, 1.09], [2.88, 10.94, 1.81], [2.88, 7.9, 25.75], [0.96, 9.71, 26.47], [2.88, 11.64, 26.97], [6.73, 8.61, 0.59], [4.81, 6.67, 1.09], [6.73, 10.94, 1.81], [6.73, 7.9, 25.75], [4.81, 9.71, 26.47], [6.73, 11.64, 26.97], [-2.88, 9.1, 2.31], [-0.96, 7.3, 2.9], [-2.89, 11.53, 3.53], [-0.96, 9.71, 4.17], [-2.89, 7.9, 4.74], [-0.97, 12.15, 5.34], [-2.89, 10.33, 5.96], [-0.96, 8.49, 6.58], [-2.87, 6.7, 7.16], [-0.97, 10.92, 7.78], [-2.9, 9.11, 8.38], [-0.96, 7.28, 8.99], [-2.9, 11.55, 9.58], [-0.97, 9.72, 10.19], [-2.89, 7.87, 10.82], [-0.97, 6.09, 11.4], [-2.88, 10.28, 11.93], [-0.95, 8.51, 12.65], [-2.86, 6.63, 13.18], [-2.89, 9.61, 14.37], [-0.97, 11.57, 14.92], [-2.9, 7.28, 15.61], [-0.99, 9.12, 16.15], [-2.9, 10.92, 16.71], [-0.96, 6.7, 17.34], [-2.89, 8.51, 17.99], [-0.97, 10.33, 18.56], [-2.9, 6.08, 19.18], [-0.96, 7.89, 19.77], [-2.88, 9.74, 20.4], [-0.96, 11.54, 20.97], [-2.88, 7.3, 21.6], [-0.96, 9.11, 22.22], [-2.88, 10.94, 22.82], [-0.96, 6.68, 23.38], [-2.88, 8.49, 24.03], [-0.96, 10.34, 24.65], [-2.88, 12.14, 25.25], [0.96, 3.02, 2.31], [2.88, 1.22, 2.91], [0.96, 5.45, 3.53], [2.88, 3.63, 4.17], [0.96, 1.82, 4.74], [2.88, 6.07, 5.34], [0.96, 4.25, 5.96], [2.88, 2.41, 6.58], [0.94, 0.62, 7.16], [2.88, 4.85, 7.78], [0.97, 3.04, 8.38], [2.88, 1.21, 8.99], [0.97, 5.47, 9.58], [2.88, 3.64, 10.21], [0.96, 1.79, 10.83], [2.88, 0.04, 11.42], [0.94, 4.21, 11.94], [2.88, 2.45, 12.66], [0.93, 0.55, 13.18], [0.96, 3.53, 14.37], [2.88, 5.4, 14.88], [0.96, 1.2, 15.61], [2.88, 3.03, 16.12], [0.97, 4.85, 16.71], [2.88, 0.62, 17.37], [0.97, 2.43, 17.99], [2.88, 4.25, 18.55], [0.97, 0.0, 19.18], [2.88, 1.82, 19.8], [0.96, 3.66, 20.4], [2.88, 5.45, 20.97], [0.96, 1.22, 21.6], [2.88, 3.03, 22.21], [0.96, 4.86, 22.82], [2.88, 0.6, 23.39], [0.96, 2.41, 24.03], [2.88, 4.26, 24.65], [0.96, 6.06, 25.25], [0.96, 9.1, 2.31], [2.88, 7.3, 2.91], [0.96, 11.53, 3.53], [2.88, 9.71, 4.18], [0.96, 7.9, 4.74], [2.88, 12.15, 5.35], [0.96, 10.33, 5.96], [2.88, 8.48, 6.59], [0.96, 6.69, 7.16], [2.88, 10.94, 7.76], [0.96, 9.11, 8.4], [2.88, 7.28, 9.03], [0.96, 11.54, 9.55], [2.88, 9.73, 10.18], [0.97, 7.88, 10.85], [2.88, 6.1, 11.46], [0.92, 10.34, 11.92], [2.88, 7.9, 13.84], [0.84, 6.46, 13.18], [0.84, 9.65, 14.41], [2.88, 11.6, 14.83], [0.95, 7.29, 15.58], [2.88, 9.16, 16.18], [0.96, 10.94, 16.75], [2.88, 6.7, 17.35], [0.96, 8.52, 17.99], [2.88, 10.33, 18.58], [0.96, 6.08, 19.15], [2.88, 7.89, 19.78], [0.96, 9.74, 20.4], [2.88, 11.54, 21.0], [0.96, 7.29, 21.59], [2.88, 9.11, 22.21], [0.96, 10.94, 22.82], [2.88, 6.68, 23.38], [0.96, 8.49, 24.03], [2.88, 10.34, 24.65], [0.96, 12.14, 25.25], [4.81, 9.1, 2.31], [6.73, 7.3, 2.9], [4.81, 11.53, 3.53], [6.73, 9.71, 4.17], [4.8, 7.9, 4.74], [6.73, 12.15, 5.34], [4.81, 10.33, 5.96], [6.72, 8.49, 6.58], [4.8, 6.69, 7.16], [6.73, 10.92, 7.78], [4.8, 9.11, 8.4], [6.72, 7.29, 8.99], [4.8, 11.54, 9.55], [6.73, 9.72, 10.19], [4.79, 7.88, 10.85], [6.73, 6.09, 11.4], [4.84, 10.34, 11.92], [6.71, 8.51, 12.65], [4.92, 6.46, 13.18], [4.92, 9.65, 14.41], [6.73, 11.57, 14.92], [4.81, 7.29, 15.58], [6.75, 9.12, 16.15], [4.8, 10.94, 16.75], [6.72, 6.7, 17.34], [4.8, 8.52, 17.99], [6.73, 10.33, 18.56], [4.8, 6.08, 19.15], [6.73, 7.89, 19.77], [4.8, 9.74, 20.4], [6.73, 11.54, 20.97], [4.8, 7.29, 21.59], [6.73, 9.11, 22.22], [4.8, 10.94, 22.82], [6.73, 6.68, 23.38], [4.81, 8.49, 24.03], [6.73, 10.34, 24.66], [4.81, 12.14, 25.25], [2.88, -2.08, 13.08]], "top_of_the_easiest_route_A": [[-0.96, 8.61, 0.59], [-2.88, 6.67, 1.09], [-0.96, 10.94, 1.81], [-0.96, 7.9, 25.75], [-2.88, 9.71, 26.47], [-0.96, 11.64, 26.97], [2.88, 2.53, 0.59], [0.96, 0.59, 1.09], [2.88, 4.87, 1.81], [2.88, 1.83, 25.75], [0.96, 3.63, 26.47], [2.88, 5.57, 26.97], [2.88, 8.61, 0.59], [0.96, 6.67, 1.09], [2.88, 10.94, 1.81], [2.88, 7.9, 25.75], [0.96, 9.71, 26.47], [2.88, 11.64, 26.97], [6.73, 8.61, 0.59], [4.81, 6.67, 1.09], [6.73, 10.94, 1.81], [6.73, 7.9, 25.75], [4.81, 9.71, 26.47], [6.73, 11.64, 26.97], [-2.89, 9.1, 2.31], [-0.97, 7.31, 2.9], [-2.9, 11.54, 3.53], [-0.98, 9.72, 4.17], [-2.9, 7.91, 4.74], [-0.98, 12.16, 5.34], [-2.91, 10.35, 5.96], [-1.0, 8.51, 6.58], [-2.92, 6.71, 7.15], [-1.0, 10.95, 7.77], [-2.94, 9.13, 8.37], [-1.0, 7.3, 8.99], [-2.92, 11.58, 9.57], [-1.07, 9.75, 10.17], [-2.96, 7.9, 10.82], [-1.0, 6.1, 11.44], [-2.91, 10.36, 11.95], [-1.06, 8.5, 12.59], [-2.89, 6.62, 13.2], [-2.86, 9.61, 14.37], [-0.94, 11.53, 14.9], [-2.79, 7.31, 15.64], [-0.95, 9.1, 16.18], [-2.85, 10.91, 16.71], [-0.92, 6.67, 17.38], [-2.85, 8.5, 18.02], [-0.93, 10.31, 18.57], [-2.84, 6.06, 19.19], [-0.93, 7.88, 19.79], [-2.86, 9.72, 20.42], [-0.94, 11.52, 20.98], [-2.86, 7.28, 21.61], [-0.94, 9.1, 22.22], [-2.86, 10.93, 22.82], [-0.95, 6.66, 23.39], [-2.87, 8.48, 24.04], [-0.95, 10.34, 24.66], [-2.88, 12.13, 25.26], [0.96, 3.02, 2.3], [2.88, 1.23, 2.9], [0.95, 5.46, 3.52], [2.86, 3.64, 4.17], [0.94, 1.83, 4.73], [2.86, 6.08, 5.34], [0.93, 4.28, 5.95], [2.85, 2.43, 6.57], [0.93, 0.63, 7.14], [2.85, 4.88, 7.77], [0.92, 3.08, 8.36], [2.82, 1.24, 8.97], [0.92, 5.5, 9.57], [2.84, 3.69, 10.2], [0.91, 1.88, 10.76], [2.8, 0.07, 11.47], [0.91, 4.28, 11.96], [2.91, 2.54, 12.66], [0.82, 1.0, 13.19], [0.98, 3.49, 14.38], [2.9, 5.44, 14.88], [1.02, 1.17, 15.69], [2.92, 3.02, 16.13], [0.99, 4.79, 16.73], [2.95, 0.62, 17.41], [1.0, 2.41, 18.01], [2.92, 4.23, 18.57], [1.0, -0.03, 19.16], [2.92, 1.8, 19.82], [1.0, 3.63, 20.42], [2.91, 5.44, 20.98], [0.98, 1.2, 21.6], [2.91, 3.02, 22.23], [0.98, 4.85, 22.83], [2.9, 0.58, 23.39], [0.97, 2.4, 24.03], [2.89, 4.26, 24.66], [0.97, 6.05, 25.26], [0.96, 9.1, 2.31], [2.88, 7.31, 2.9], [0.95, 11.53, 3.53], [2.87, 9.72, 4.18], [0.94, 7.92, 4.74], [2.86, 12.16, 5.34], [0.94, 10.34, 5.96], [2.86, 8.51, 6.58], [0.93, 6.71, 7.15], [2.85, 10.95, 7.77], [0.92, 9.13, 8.39], [2.85, 7.3, 9.0], [0.92, 11.58, 9.56], [2.87, 9.76, 10.19], [0.93, 7.86, 10.82], [2.84, 6.1, 11.44], [0.88, 10.26, 11.8], [2.88, 8.49, 12.64], [0.92, 6.62, 13.21], [0.73, 9.31, 14.28], [3.15, 11.59, 15.08], [1.01, 7.19, 15.68], [2.91, 9.08, 16.13], [1.01, 10.9, 16.73], [2.93, 6.66, 17.35], [1.0, 8.49, 17.99], [2.92, 10.3, 18.56], [1.0, 6.05, 19.17], [2.92, 7.87, 19.78], [0.98, 9.72, 20.4], [2.91, 11.51, 20.98], [0.98, 7.28, 21.6], [2.9, 9.1, 22.22], [0.98, 10.93, 22.82], [2.9, 6.66, 23.39], [0.97, 8.48, 24.03], [2.89, 10.33, 24.66], [0.97, 12.13, 25.25], [4.8, 9.1, 2.3], [6.72, 7.31, 2.9], [4.79, 11.54, 3.53], [6.71, 9.72, 4.17], [4.79, 7.91, 4.74], [6.71, 12.16, 5.34], [4.78, 10.35, 5.96], [6.7, 8.51, 6.58], [4.78, 6.72, 7.15], [6.69, 10.96, 7.78], [4.78, 9.14, 8.39], [6.7, 7.32, 8.98], [4.74, 11.59, 9.58], [6.68, 9.78, 10.2], [4.76, 7.92, 10.83], [6.7, 6.14, 11.41], [4.74, 10.38, 11.95], [6.56, 8.63, 12.63], [4.77, 6.59, 13.17], [4.83, 9.61, 14.39], [6.77, 11.52, 14.9], [4.84, 7.25, 15.59], [6.76, 9.1, 16.14], [4.91, 10.88, 16.8], [6.76, 6.67, 17.34], [4.84, 8.48, 17.98], [6.78, 10.29, 18.59], [4.84, 6.05, 19.17], [6.75, 7.87, 19.78], [4.83, 9.72, 20.41], [6.76, 11.51, 20.99], [4.83, 7.28, 21.6], [6.75, 9.1, 22.22], [4.82, 10.93, 22.82], [6.74, 6.67, 23.39], [4.82, 8.48, 24.03], [6.74, 10.34, 24.66], [4.81, 12.13, 25.25], [1.67, -0.97, 13.6]]}, "run_times": ["search for forms and paths on the learned potential PET-MAD, 20 runs (107 to 177 atoms): 2 to 2,495 s each on 8 vCPUs (AMD EPYC, Intel Xeon).", "search for forms and paths on the learned potential PET-MAD, 2 runs (175 to 177 atoms): 11,262 to 12,062 s each on 16 vCPUs (AMD EPYC).", "force constants on the learned potential PET-MAD, from which DFT's optimiser starts, 12 runs (176 to 177 atoms): 50 to 122 s each on 8 vCPUs (AMD EPYC, Intel Xeon).", "r²SCAN relaxations of forms, paths and saddles in the DFT code, 16 runs (176 to 177 atoms): 16 to 189 s each on one H100.", "r²SCAN single point, with a search for lower electronic states, in the DFT code, 7 runs (108 to 177 atoms): 42 to 81 s each on one H100.", "PBEsol stresses of the perfect crystal, for its lattice, in the DFT code (1 atoms): 5 s on 16 vCPUs (AMD EPYC).", "PBEsol single point, with a search for lower electronic states, in the DFT code, 4 runs (176 to 177 atoms): 27 to 30 s each on one H100.", "RPBE stresses of the perfect crystal, for its lattice, in the DFT code (1 atoms): 5 s on 16 vCPUs (AMD EPYC).", "RPBE single point, with a search for lower electronic states, in the DFT code, 4 runs (176 to 177 atoms): 29 to 37 s each on one H100.", "r²SCAN single point, with a search for lower electronic states, in the DFT code, 2 runs (108 to 176 atoms): 49 to 62 s each on one H200.", "PBEsol single point, with a search for lower electronic states, in the DFT code (176 atoms): 26 s on one H200.", "RPBE single point, with a search for lower electronic states, in the DFT code (176 atoms): 26 s on one H200.", "r²SCAN relaxations of forms, paths and saddles in the DFT code, 3 runs (107 to 108 atoms): 422 to 1,919 s each on 8 vCPUs (Intel Xeon).", "PBEsol single point, with a search for lower electronic states, in the DFT code, 4 runs (107 to 108 atoms): 141 to 269 s each on 8 vCPUs (AMD EPYC, AMD EPYC 9755).", "RPBE single point, with a search for lower electronic states, in the DFT code, 4 runs (107 to 108 atoms): 148 to 576 s each on 8 vCPUs (AMD EPYC, Intel Xeon).", "r²SCAN single point, with a search for lower electronic states, in the DFT code, 2 runs (107 atoms): 363 to 620 s each on 16 vCPUs (AMD EPYC)."]}